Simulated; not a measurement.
{"subject": "a clean grain boundary", "material": "WC (WC type)", "boundary": "(30-32) twin boundary", "method": "Plane-wave PAW DFT in our DFT code, at 0 K, without vibrations or spin–orbit coupling. The cell is a periodic bicrystal of 68 atoms, with two equivalent boundaries about 12 Å apart. r²SCAN relaxed its atoms (to 0.01 eV/Å, from a shaken start in place of the program's test for saddles) and its third vector, with the other two held at r²SCAN's bulk lattice. The boundary's energy is the bicrystal's excess over the perfect crystal, on the same k-points in the plane. The work of separation is the energy to part one boundary into two faces in the same repeat, so it has no plastic work and no larger reconstruction. The faces are as the cut leaves them, and may keep part of the boundary. r²SCAN relaxed the faces on a coarser mesh, and their energy is on the bicrystal's. The values in PBEsol and RPBE are single points on r²SCAN's structures, scaled evenly to each method's own bulk volume. The bicrystal's mesh has 128 k-points, a Gaussian smearing of 0.15 eV is extrapolated to none, and the smooth cutoff's middle is 450 eV in r²SCAN, 450 eV in PBEsol and 450 eV in RPBE. The search for lower electronic states was on for these energies.", "search": "Potentials only proposed the structures. 1,570 trials, many with annealing, varied the grains' slide and the boundary's number of atoms, in repeats of up to 2 coincidence cells, at the crystal's own composition. Most ran on the learned potential NEP89, and the learned potential PET-MAD ranked the best. The first two searches, which were independent, ended on the same energy. r²SCAN relaxed 4 candidates, and this is the lowest that ended soundly, or the simplest within 0.003 J/m² plus 0.7% of it. The cut is the weakest that the potential found among 46 flat and wavy ones.", "lab_check": "Our energies of conducting compounds' boundaries have no lab check, as we found no usable measurement.", "our_tests": "These are of samples from all our crystals. Of 62 boundaries searched again, about three times as long and from other seeds, 4 fell by 3 to 5% in energy and no other by over 1%. In 30, grains 1.7 times as thick changed the energy by 1.3% on average (at most 6.5%), and the excess volume by 0.03 Å (10% of its mean). Relaxing 13 again, with no symmetry and the program's own tolerances and test for saddles, left 12 within 0.5%, while one grain of the other transformed. On six, VASP's r²SCAN was within 3% of our DFT code's in the work of separation, and in the energy within 4%, or 0.003 J/m² for a twin of 0.02.", "doubts": ["Its work of separation is an upper bound, as a larger repeat or a further search may find a weaker cut."], "geometry": {"relation": "The upper grain is the lower one turned by 180° about the boundary's normal.", "disorientation_deg": 61, "lower_grain's_directions": {"x": "[1-210]", "y": "[10-1-3]"}, "r²SCAN_lattice_constants_A": [2.913, 2.913, 2.836], "in_series": ["twins by 180° on planes through [1-210], at 119° (twice the plane's angle to (0001))", "twins by 180° about the boundary's normal"]}, "boundary_energy_J_m2": {"r²SCAN": 3.554, "PBEsol": 3.47, "RPBE": 3.246}, "work_of_separation_J_m2": {"r²SCAN": 4.42, "PBEsol": 4.84, "RPBE": 3.74}, "agreement": "The methods agree on the sign of the boundary's energy, and span 9% of r²SCAN's value. The methods agree on the sign of the work of separation, and span 25% of r²SCAN's value.", "r²SCAN_plain_faces": {"about": "r²SCAN relaxed the perfect crystal's slab, 14 Å thick or more and in its smallest repeat, at the flat cut on this plane that the potential found weakest. Where the grains' planes differ, it's the mean of their two slabs. The work to those faces is the work of that cleaving less the boundary's energy.", "work_of_cleaving_the_perfect_crystal_J_m2": 7.96, "work_of_separation_to_those_faces_J_m2": 4.4}, "r²SCAN_form": {"about": "A bond joins unlike atoms within 2.75 Å, so any between like atoms go uncounted. An atom is disturbed if its nearest shells, of twelve or more atoms, lie, as a root mean square, over a tenth of the shortest bond from their places in either grain. A hole's radius is the distance from its middle to the nearest nucleus. Counts are for one boundary.", "excess_volume_A3_per_A2": 0.13, "repeat_in_coincidence_cells": 1, "repeat's_area_A2": 28.8, "the_boundary's_plane_is": "no mirror or glide plane", "disturbed_atoms_per_nm2": 41.7, "net_bonds_missing_per_nm2": 10.4, "bonds_cut_in_separation_per_nm2": 17.4, "shortest_distances_A": {"bicrystal": {"C–C": 1.49, "C–W": 2.07, "W–W": 2.56}, "bulk": {"C–C": 2.84, "C–W": 2.2, "W–W": 2.84}}, "roomiest_hole's_radius_A": {"bicrystal": 1.96, "bulk": 1.82}}, "r²SCAN_sites": {"about": "The 12 most disturbed of the boundary's unlike sites, and then the bulk's.", "columns": ["element", "height_over_the_boundary_A", "in_each_repeat", "bonds", "shortest_bond_A", "mean_bond_A", "voronoi_volume_A3", "bader_charge_e"], "rows": [["C", 0.88, 1, 4, 2.15, 2.25, 10.6, -1.0], ["C", -0.25, 1, 5, 2.21, 2.3, 9.8, -1.03], ["W", -0.58, 1, 4, 2.1, 2.19, 11.7, 1.06], ["W", -1.26, 1, 6, 2.12, 2.22, 10.9, 1.39], ["W", 0.54, 1, 6, 2.16, 2.24, 10.4, 1.2], ["C", 0.42, 1, 6, 2.07, 2.2, 10.2, -1.41], ["C", -1.27, 1, 7, 2.18, 2.26, 9.8, -1.47], ["W", 1.84, 1, 6, 2.18, 2.25, 11.1, 1.29], ["W", 1.05, 1, 5, 2.07, 2.15, 11.8, 1.41], ["W", -1.86, 1, 6, 2.14, 2.23, 11.0, 1.53], ["C", 1.89, 1, 6, 2.15, 2.18, 10.0, -1.51], ["C", -2.0, 1, 5, 2.12, 2.15, 11.7, -1.45], ["W", "bulk", null, 6, 2.2, 2.2, 10.4, 1.49], ["C", "bulk", null, 6, 2.2, 2.2, 10.4, -1.49]]}, "r²SCAN_other_forms": [{"repeat_in_coincidence_cells": 2, "boundary_energy_J_m2": 3.875, "excess_volume_A3_per_A2": 0.28}, {"repeat_in_coincidence_cells": 1, "boundary_energy_J_m2": 3.932, "excess_volume_A3_per_A2": 0.28}], "r²SCAN_structure": {"about": "The relaxed bicrystal, in Cartesian Å. One boundary lies at z = 12.43, and the other at about 0.", "cell": [[2.913, 0.0, 0.0], [0.0, 9.89, 0.0], [0.0, 0.0, 24.857]], "atoms": ["C 0.73 7.52 0.42", "W 2.18 5.84 0.54", "C 2.18 1.17 0.88", "W 0.73 9.50 1.05", "W 2.18 3.36 1.84", "C 0.73 4.99 1.89", "C 2.18 8.78 2.52", "W 0.73 7.10 2.59", "W 2.18 0.93 3.21", "C 0.73 2.56 3.25", "W 0.73 4.65 4.02", "C 2.18 6.31 4.02", "C 0.73 0.15 4.68", "W 2.18 8.39 4.71", "W 0.73 2.20 5.42", "C 2.18 3.86 5.44", "C 0.73 7.60 6.16", "W 2.18 5.95 6.17", "C 2.18 1.42 6.87", "W 0.73 9.66 6.87", "W 2.18 3.50 7.60", "C 0.73 5.16 7.62", "C 2.18 8.87 8.34", "W 0.73 7.25 8.34", "W 2.18 1.04 9.02", "C 0.73 2.71 9.03", "W 0.73 4.79 9.76", "C 2.18 6.49 9.78", "C 0.73 0.24 10.42", "W 2.18 8.57 10.57", "C 2.18 3.97 11.16", "W 0.73 2.23 11.16", "W 2.18 6.12 11.85", "C 0.73 7.75 12.18", "C 2.18 2.37 12.85", "W 0.73 4.05 12.97", "C 0.73 8.72 13.31", "W 2.18 0.39 13.48", "W 0.73 6.53 14.27", "C 2.18 4.90 14.32", "C 0.73 1.12 14.95", "W 2.18 2.79 15.02", "W 0.73 8.96 15.63", "C 2.18 7.33 15.68", "W 2.18 5.24 16.44", "C 0.73 3.58 16.45", "C 2.18 9.74 17.11", "W 0.73 1.50 17.14", "W 2.18 7.69 17.85", "C 0.73 6.04 17.87", "C 2.18 2.30 18.59", "W 0.73 3.94 18.60", "W 2.18 0.23 19.29", "C 0.73 8.47 19.29", "W 0.73 6.39 20.03", "C 2.18 4.73 20.05", "C 0.73 1.02 20.77", "W 2.18 2.64 20.77", "W 0.73 8.85 21.45", "C 2.18 7.18 21.46", "W 2.18 5.10 22.19", "C 0.73 3.40 22.21", "C 2.18 9.65 22.85", "W 0.73 1.32 22.99", "C 0.73 5.92 23.59", "W 2.18 7.66 23.59", "W 0.73 3.77 24.28", "C 2.18 2.14 24.61"]}, "notes_on_the_results": {"doubts": ["In r²SCAN and RPBE the cleaved cell is spin-polarised."]}, "run_times": ["search for the boundary's low forms, on the learned potential NEP89 (in LAMMPS) and the learned potential PET-MAD, 2 runs: 728 to 749 s each on 16 vCPUs (AMD EPYC).", "r²SCAN relaxation of the bulk, in our DFT code (2 atoms): 23 s on 16 vCPUs (AMD EPYC).", "r²SCAN relaxation of one form of the boundary, with single points of it and of the perfect crystal, in our DFT code, 3 runs (68 atoms): 360 to 446 s each on 16 vCPUs (Intel Xeon).", "r²SCAN relaxation of one form of the boundary, with single points of it and of the perfect crystal, in our DFT code (132 atoms): 1,026 s on 32 vCPUs (Intel Xeon).", "r²SCAN single points of the bicrystal and the perfect crystal, in our DFT code, 3 runs (34 to 132 atoms): 49 to 84 s each on one H100.", "search for the weakest cut, on the learned potential PET-MAD (68 atoms): 51 s on 16 vCPUs (AMD EPYC).", "r²SCAN relaxation and single point of the cleaved cell, in our DFT code, 2 runs (40 to 68 atoms): 37 to 92 s each on one H100.", "PBEsol relaxation of the bulk, in our DFT code (2 atoms): 26 s on 16 vCPUs (AMD EPYC).", "PBEsol single points of the bicrystal and the perfect crystal, in our DFT code (68 atoms): 31 s on one H100.", "PBEsol single point of the cleaved cell, in our DFT code (68 atoms): 18 s on one H100.", "RPBE relaxation of the bulk, in our DFT code (2 atoms): 22 s on 16 vCPUs (AMD EPYC).", "RPBE single points of the bicrystal and the perfect crystal, in our DFT code (34 atoms): 26 s on one H100.", "RPBE single point of the cleaved cell, in our DFT code (68 atoms): 35 s on one H100.", "search for the perfect crystal's weakest flat cut, on the learned potential PET-MAD (40 atoms): 35 s on 8 vCPUs (AMD EPYC)."]}